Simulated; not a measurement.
{"material": "Fm-3m PbS(110) on Fd-3m Bi₂Sn₂O₇(110)", "family": "junctions of semiconductors and insulators", "design": {"substrate": "Bi2Sn2O7", "film": "PbS", "fit": 1}, "method": "One abrupt interface between two stoichiometric slabs in vacuum, at 0 K, with the film strained to the substrate. Indices are on the axes of each space group's standard setting. Each crystal was relaxed beforehand in r²SCAN+rVV10 in VASP. The learned potential PET-MAD ranked its faces and endings, and with D3 chose the arrangement, and but for magnetic metals and some other magnets set the film's thinning and inner displacements and each slab's far face, which DFT holds as they are. r²SCAN+rVV10 in our DFT code (PAW, 480 eV, dipole correction) relaxed up to 6 Å on each side of the interface, and the same atoms of each slab alone, for up to three pairs of endings. The values are those of the pair with the highest work of separation less the cost of its two cuts, which is the potential's less what the bare slabs gain in DFT. Band edges are those of the unstrained bulk crystals in HSE06, plus any spin–orbit shift, lined up by the atoms' potentials in each slab's middle, and followed to the interface along any field there. The spin–orbit shifts of Bi₂Sn₂O₇ and PbS are HSE06's own, on that build. They're how far the whole zone's edges move, against the mean potential, when the coupling is turned on.", "check_against_measurements": {"summary": "The valence offsets were compared with published measurements on 103 pairs, whatever face was measured, and the conduction offsets on 40, many of them derived from measured gaps. They were 0.91 and 0.93 eV off (root mean square). Half of the valence offsets were within 0.38 eV, but 19 missed by over 1 eV, and the worst by 3.9 eV. Sorted afterwards, those with a face that is said to be made neutral by a partly filled plane, or with a warning of a field, did no better than predicting no change, and those with a gap of over 6 eV were about 1.2 eV off. The work and the dipole are unchecked. About a fifth of the library was added after this comparison: most of its magnets, ordered alloys and semimetals, every crystal of over 24 atoms, and those with Pr, Nd or a noble gas.", "properties": {"valence offset": {"bar": "missed, with a mean error in a change of 0.92 eV, against a bar of 0.35 and 1.76 for predicting no change", "least_change_taken_as_resolved": "0.95 eV"}, "conduction offset": {"bar": "missed, with a mean error in a change of 0.70 eV, against a bar of 0.35 and 1.42 for predicting no change", "least_change_taken_as_resolved": "0.95 eV"}}}, "known_limit": "Our DFT code often warns that a k-mesh, which is shifted off Γ, lacks the crystal's symmetry. For 107 bulk crystals with that warning, the HSE06 gaps were within 0.1 eV of VASP's. Its effect on the slabs is untested.", "warnings": ["Nothing tests how far the two crystals would react in time, or whether this interface could be grown. Other faces, endings or oxygen contents can give very different values."], "caution": "Some of these results are doubtful; see the notes after them.", "substrate": {"formula": "Bi2Sn2O7", "space_group": "Fd-3m", "lattice_lengths_A": [10.61, 10.61, 10.61], "face": "(110)", "cells_in_the_ending": 1, "outer_planes_before_relaxing": "O₂, BiSn at 0.3 Å, O₂ at 0.7 Å, Bi₂Sn₂O₆ at 2.2 Å (the cut goes through a plane of O₄, and leaves it partly filled, with O₂)", "on_the_relaxed_bare_face": "each element's outermost atom lies at a depth of 0.0 Å for O, 0.4 Å for Bi and 0.6 Å for Sn", "hse06_gap_eV": 3.37, "r2scan_rvv10_gap_without_spin_orbit_coupling_eV": 3.09, "spin_orbit_coupling_included": true, "bare_ionisation_energy_eV": 7.21, "bare_electron_affinity_eV": 3.84}, "film": {"formula": "PbS", "space_group": "Fm-3m", "lattice_lengths_A": [5.944, 5.944, 5.944], "face": "(110)", "cells_in_the_ending": 1, "outer_planes_before_relaxing": "PbS, PbS at 2.1 Å", "on_the_relaxed_bare_face": "each element's outermost atom lies at a depth of 0.0 Å for Pb and 0.1 Å for S", "note": "The lattice lengths are the unstrained crystal's, and the bare levels the strained film's.", "hse06_gap_eV": 0.3, "r2scan_rvv10_gap_without_spin_orbit_coupling_eV": 0.59, "spin_orbit_coupling_included": true, "bare_ionisation_energy_eV": 4.6, "bare_electron_affinity_eV": 4.3}, "fit": "3 cells of PbS(110) on 1 of Bi₂Sn₂O₇(110), with [1-1-2] along [1-10], in 79.6 Å² and 176 atoms; the film is strained by +3.0% and +3.0% in the plane and −2.6% along its normal", "values": {"valence_offset_eV": 2.81, "conduction_offset_eV": -0.26, "work_of_separation_J_per_m2": 0.42, "shortest_distance_across_A": 2.29, "interface_dipole_eV": 0.21, "alignment": "straddling (type I), with the lower conduction edge in PbS and the higher valence edge in PbS"}, "standard_errors": {}, "definitions": {"valence_offset_eV": "The film's valence edge less the substrate's.", "conduction_offset_eV": "The film's conduction edge less the substrate's.", "work_of_separation_J_per_m2": "The energy to part the interface into two relaxed slabs, with the film still strained.", "shortest_distance_across_A": "The shortest distance between an atom of the substrate and one of the film.", "interface_dipole_eV": "How far joining raises the film's levels against the substrate's, from where a common vacuum level puts them."}, "search": ["the learned potential PET-MAD, with D3's dispersion, relaxed 32 placings, and has a work of separation of 0.53 J/m² for this one", "Bi₂Sn₂O₇ ends, before relaxing and in one cell of its face, in O₂, BiSn at 0.3 Å, O₂ at 0.7 Å, Bi₂Sn₂O₆ at 2.2 Å (the cut goes through a plane of O₄, and leaves it partly filled, with O₂)", "PbS ends, before relaxing and in one cell of its face, in PbS, PbS at 2.1 Å"], "other_endings": [], "bonding": "shortest distance across 2.29 Å (Pb–O, the film's atom first); contacts within 1.17 times their covalent radii and 0.7 Å of both atoms' shortest: Pb–O 2.5 per nm² at 2.29–2.44 Å, S–Bi 1.3 per nm² at 2.53 Å", "structure": {"cell_A": [[7.503, 0.0, 0.0], [0.0, 10.61, 0.0], [0.0, 0.0, 56.0]], "symbols": "O O Bi Sn O O Bi Bi Sn Sn O O O O O O O O O O Bi Bi Sn Sn O O O O Bi Bi Sn Sn O O O O O O O O O O Bi Bi Sn Sn O O O O Bi Bi Sn Sn O O O O O O O O O O Bi Bi Sn Sn O O O O Bi Bi Sn Sn O O O O O O O O O O Bi Bi Sn Sn O O O O Bi Bi Sn Sn O O O O O O O O Bi Sn O O Pb S Pb S Pb S Pb S Pb S Pb S Pb S Pb S Pb S Pb S Pb S Pb S Pb S Pb S Pb S Pb S Pb S Pb S Pb S Pb S Pb S Pb S Pb S Pb S Pb S Pb S Pb S Pb S Pb S Pb S Pb S Pb S Pb S", "substrate_atoms": 110, "positions_from_the_learned_potential_A": [[5.67, 8.4, 6.83], [1.16, 7.92, 6.76], [3.98, 9.72, 7.14], [7.35, 9.35, 7.31], [1.33, 0.12, 7.51], [5.92, 0.25, 7.57], [1.62, 6.99, 8.58], [5.4, 6.33, 9.26], [1.73, 1.24, 9.11], [5.66, 1.37, 9.22], [3.43, 8.52, 8.82], [7.38, 5.56, 9.18], [7.47, 2.26, 9.13], [3.71, 0.93, 8.7], [0.13, 8.5, 9.14], [4.08, 4.67, 9.03], [1.6, 10.59, 10.68], [2.17, 2.69, 10.51], [5.25, 2.57, 10.76], [5.96, 10.57, 10.62], [0.25, 4.08, 10.85], [3.64, 9.12, 11.05], [7.49, 9.26, 11.03], [3.76, 3.96, 10.92], [5.96, 7.95, 11.34], [5.23, 5.38, 11.3], [2.2, 5.23, 11.36], [1.6, 8.02, 11.37], [5.63, 1.33, 12.86], [1.88, 1.33, 12.86], [5.63, 6.63, 12.86], [1.88, 6.63, 12.86], [0.0, 2.65, 12.86], [3.75, 0.0, 12.86], [3.75, 7.49, 12.86], [0.0, 5.77, 12.86], [3.75, 3.12, 12.86], [0.0, 10.15, 12.86], [5.3, 5.31, 14.4], [5.95, 7.96, 14.4], [1.55, 7.96, 14.4], [2.2, 5.31, 14.4], [3.75, 9.28, 14.73], [0.0, 3.98, 14.73], [3.75, 3.98, 14.73], [0.0, 9.28, 14.73], [2.2, 2.65, 15.06], [1.55, 0.0, 15.06], [5.95, 0.0, 15.06], [5.3, 2.65, 15.06], [1.88, 6.63, 16.61], [5.63, 6.63, 16.61], [1.88, 1.33, 16.61], [5.63, 1.33, 16.61], [3.75, 7.96, 16.61], [0.0, 5.31, 16.61], [0.0, 2.19, 16.61], [3.75, 0.46, 16.61], [0.0, 8.42, 16.61], [3.75, 4.84, 16.61], [1.55, 0.0, 18.16], [2.2, 2.65, 18.16], [5.3, 2.65, 18.16], [5.95, 0.0, 18.16], [0.0, 3.98, 18.48], [3.75, 9.28, 18.48], [0.0, 9.28, 18.48], [3.75, 3.98, 18.48], [5.95, 7.96, 18.81], [5.3, 5.31, 18.81], [2.2, 5.31, 18.81], [1.55, 7.96, 18.81], [5.78, 1.16, 20.22], [2.04, 1.57, 20.33], [5.64, 6.61, 20.35], [1.85, 6.62, 20.33], [0.04, 2.63, 20.37], [3.8, 10.59, 20.37], [3.75, 7.46, 20.41], [0.0, 5.77, 20.39], [3.62, 3.23, 20.42], [7.36, 10.11, 20.36], [5.3, 5.25, 21.88], [6.01, 7.88, 21.98], [1.55, 8.02, 21.82], [2.25, 5.45, 21.99], [3.55, 9.14, 22.12], [7.26, 4.03, 22.36], [3.72, 4.01, 22.35], [7.49, 9.29, 22.22], [2.25, 2.6, 22.58], [1.61, 10.51, 22.59], [5.97, 0.01, 22.59], [5.32, 2.81, 22.77], [2.07, 6.31, 24.04], [5.8, 6.94, 24.16], [1.82, 1.27, 24.04], [5.7, 1.33, 24.05], [3.84, 8.35, 24.29], [0.07, 5.49, 24.04], [0.01, 2.19, 24.14], [3.77, 0.94, 24.52], [7.47, 8.48, 24.13], [3.51, 4.79, 24.23], [1.5, 0.05, 25.61], [5.92, 0.17, 25.71], [4.04, 9.6, 26.05], [7.43, 9.46, 25.89], [5.84, 8.11, 26.19], [0.65, 8.87, 27.61], [4.04, 3.78, 49.24], [6.88, 1.76, 49.18], [0.49, 3.63, 47.4], [5.47, 5.41, 47.46], [4.19, 3.67, 45.13], [6.97, 1.7, 45.11], [0.56, 3.59, 43.15], [5.56, 5.35, 43.15], [4.31, 3.59, 41.1], [6.81, 1.82, 41.1], [0.56, 3.59, 39.05], [5.56, 5.35, 39.05], [4.31, 3.59, 37.01], [6.81, 1.82, 37.01], [0.56, 3.59, 34.96], [5.56, 5.35, 34.96], [4.18, 3.68, 32.85], [6.96, 1.73, 33.02], [0.49, 3.59, 30.63], [5.35, 5.3, 30.76], [4.07, 3.72, 28.88], [6.85, 1.68, 28.91], [6.54, 7.31, 49.24], [1.88, 5.3, 49.18], [2.99, 7.17, 47.4], [0.46, 8.95, 47.46], [6.69, 7.21, 45.13], [1.97, 5.24, 45.11], [3.06, 7.12, 43.15], [0.56, 8.89, 43.15], [6.81, 7.12, 41.1], [1.81, 5.35, 41.1], [3.06, 7.12, 39.05], [0.56, 8.89, 39.05], [6.81, 7.12, 37.01], [1.81, 5.35, 37.01], [3.06, 7.12, 34.96], [0.56, 8.89, 34.96], [6.67, 7.18, 32.9], [1.91, 5.3, 32.98], [2.98, 7.06, 30.68], [0.44, 8.95, 30.83], [6.67, 7.4, 28.59], [1.86, 5.29, 28.83], [1.53, 0.24, 49.24], [4.38, 8.84, 49.18], [5.49, 0.1, 47.4], [2.96, 1.88, 47.46], [1.69, 0.14, 45.13], [4.47, 8.77, 45.11], [5.56, 0.05, 43.15], [3.06, 1.82, 43.15], [1.81, 0.05, 41.1], [4.31, 8.89, 41.1], [5.56, 0.05, 39.05], [3.06, 1.82, 39.05], [1.81, 0.05, 37.01], [4.31, 8.89, 37.01], [5.56, 0.05, 34.96], [3.06, 1.82, 34.96], [1.69, 0.11, 32.93], [4.42, 8.78, 33.04], [5.52, 0.14, 30.76], [3.02, 2.02, 30.8], [1.52, 0.02, 28.89], [4.38, 8.94, 28.93]], "relaxed_positions_A": [[5.67, 8.4, 6.83], [1.16, 7.92, 6.76], [3.98, 9.72, 7.14], [7.35, 9.35, 7.31], [1.33, 0.12, 7.51], [5.92, 0.25, 7.57], [1.62, 6.99, 8.58], [5.4, 6.33, 9.26], [1.73, 1.24, 9.11], [5.66, 1.37, 9.22], [3.43, 8.52, 8.82], [7.38, 5.56, 9.18], [7.47, 2.26, 9.13], [3.71, 0.93, 8.7], [0.13, 8.5, 9.14], [4.08, 4.67, 9.03], [1.6, 10.59, 10.68], [2.17, 2.69, 10.51], [5.25, 2.57, 10.76], [5.96, 10.57, 10.62], [0.25, 4.08, 10.85], [3.64, 9.12, 11.05], [7.49, 9.26, 11.03], [3.76, 3.96, 10.92], [5.96, 7.95, 11.34], [5.23, 5.38, 11.3], [2.2, 5.23, 11.36], [1.6, 8.02, 11.37], [5.63, 1.33, 12.86], [1.88, 1.33, 12.86], [5.63, 6.63, 12.86], [1.88, 6.63, 12.86], [0.0, 2.65, 12.86], [3.75, 0.0, 12.86], [3.75, 7.49, 12.86], [0.0, 5.77, 12.86], [3.75, 3.12, 12.86], [0.0, 10.15, 12.86], [5.3, 5.31, 14.4], [5.95, 7.96, 14.4], [1.55, 7.96, 14.4], [2.2, 5.31, 14.4], [3.75, 9.28, 14.73], [0.0, 3.98, 14.73], [3.75, 3.98, 14.73], [0.0, 9.28, 14.73], [2.2, 2.65, 15.06], [1.55, 0.0, 15.06], [5.95, 0.0, 15.06], [5.3, 2.65, 15.06], [1.88, 6.63, 16.61], [5.63, 6.63, 16.61], [1.88, 1.33, 16.61], [5.63, 1.33, 16.61], [3.75, 7.96, 16.61], [0.0, 5.31, 16.61], [0.0, 2.19, 16.61], [3.75, 0.46, 16.61], [0.0, 8.42, 16.61], [3.75, 4.84, 16.61], [1.55, 0.0, 18.16], [2.2, 2.65, 18.16], [5.3, 2.65, 18.16], [5.95, 0.0, 18.16], [0.0, 3.98, 18.48], [3.75, 9.28, 18.48], [0.0, 9.28, 18.48], [3.75, 3.98, 18.48], [5.95, 7.96, 18.81], [5.3, 5.31, 18.81], [2.2, 5.31, 18.81], [1.55, 7.96, 18.81], [5.77, 1.14, 20.28], [2.04, 1.55, 20.34], [5.65, 6.61, 20.35], [1.85, 6.6, 20.35], [0.07, 2.57, 20.26], [3.83, 10.58, 20.3], [3.76, 7.46, 20.41], [0.01, 5.77, 20.32], [3.59, 3.25, 20.41], [7.34, 10.13, 20.36], [5.28, 5.29, 21.89], [6.04, 7.89, 21.94], [1.54, 8.13, 21.67], [2.26, 5.51, 22.09], [3.49, 9.05, 22.15], [7.32, 3.95, 22.4], [3.71, 4.04, 22.33], [7.49, 9.32, 22.22], [2.17, 2.68, 22.57], [1.59, 10.57, 22.59], [5.98, 0.03, 22.62], [5.29, 2.77, 22.67], [2.15, 6.15, 24.33], [5.82, 6.81, 24.01], [1.79, 1.33, 24.05], [5.62, 1.36, 24.06], [3.61, 7.79, 23.94], [0.02, 5.35, 24.0], [-0.05, 2.25, 24.09], [3.71, 1.11, 24.56], [7.58, 8.42, 24.07], [3.64, 4.68, 24.26], [1.36, 0.18, 25.6], [5.87, 0.14, 25.68], [4.08, 9.46, 26.17], [7.41, 9.43, 25.79], [5.78, 8.1, 26.0], [0.75, 8.85, 27.43], [3.97, 4.0, 49.01], [6.82, 1.99, 48.95], [0.42, 3.85, 47.17], [5.4, 5.64, 47.23], [4.13, 3.89, 44.9], [6.91, 1.92, 44.88], [0.49, 3.81, 42.92], [5.5, 5.58, 42.92], [4.25, 3.81, 40.87], [6.75, 2.04, 40.87], [0.49, 3.81, 38.83], [5.5, 5.58, 38.83], [4.25, 3.81, 36.78], [6.75, 2.04, 36.78], [0.49, 3.81, 34.73], [5.5, 5.58, 34.73], [4.15, 3.89, 32.68], [6.91, 1.97, 32.74], [0.42, 3.78, 30.44], [5.34, 5.44, 30.54], [4.05, 3.91, 28.67], [6.81, 1.94, 28.66], [6.47, 7.53, 49.01], [1.82, 5.52, 48.95], [2.93, 7.39, 47.17], [0.4, 9.17, 47.23], [6.63, 7.43, 44.9], [1.9, 5.46, 44.88], [3.0, 7.34, 42.92], [0.49, 9.11, 42.92], [6.75, 7.34, 40.87], [1.74, 5.58, 40.87], [3.0, 7.34, 38.83], [0.49, 9.11, 38.83], [6.75, 7.34, 36.78], [1.74, 5.58, 36.78], [3.0, 7.34, 34.73], [0.49, 9.11, 34.73], [6.61, 7.42, 32.75], [1.86, 5.56, 32.68], [2.92, 7.24, 30.56], [0.47, 9.11, 30.61], [6.94, 7.41, 28.62], [1.8, 5.55, 28.57], [1.47, 0.46, 49.01], [4.32, 9.06, 48.95], [5.43, 0.32, 47.17], [2.9, 2.1, 47.23], [1.62, 0.36, 44.9], [4.4, 9.0, 44.88], [5.5, 0.27, 42.92], [3.0, 2.04, 42.92], [1.74, 0.27, 40.87], [4.25, 9.11, 40.87], [5.5, 0.27, 38.83], [3.0, 2.04, 38.83], [1.74, 0.27, 36.78], [4.25, 9.11, 36.78], [5.5, 0.27, 34.73], [3.0, 2.04, 34.73], [1.7, 0.33, 32.75], [4.34, 9.01, 32.74], [5.5, 0.48, 30.59], [3.02, 2.18, 30.53], [1.48, 0.24, 28.62], [4.39, 9.23, 28.67]], "largest_force_eV_per_A": 0.073}, "notes_on_the_results": {"warnings": ["Bi₂Sn₂O₇'s bare levels, and so the dipole, are those of its partly filled plane, and may be far from a real surface's. So may the line-up, where the crystals hardly bond.", "Spin–orbit coupling may close or invert PbS's gap, so its edges may be out by a few tenths of an eV.", "The joined cell has rearranged, moving an atom of O in Bi₂Sn₂O₇ by 1.6 Å, and another search could end elsewhere.", "The comparison with measurements had no search of the whole zone, and took every spin–orbit shift from r²SCAN, so it doesn't test how the edges of Bi₂Sn₂O₇ and PbS are found here."]}, "run_times": ["structure search with the learned potential PET-MAD and D3 (176 atoms): 617 s on 16 vCPUs (AMD EPYC).", "r²SCAN+rVV10 potentials and edges of a bulk crystal in our DFT code, 2 runs (2 to 22 atoms): 5 to 18 s each on 16 vCPUs (AMD EPYC).", "HSE06 band edges of a bulk crystal in our DFT code (22 atoms): 12 s on 60 vCPUs (AMD EPYC).", "HSE06 band edges of a bulk crystal in our DFT code (2 atoms): 8 s on 16 vCPUs (AMD EPYC).", "r²SCAN+rVV10 relaxation of a slab in our DFT code, 4 runs (66 to 176 atoms): 60 to 1,575 s each on 16 vCPUs (AMD EPYC, Intel Xeon).", "r²SCAN+rVV10 single point of a slab in our DFT code, 3 runs (66 to 176 atoms): 55 to 267 s each on 16 vCPUs (AMD EPYC).", "HSE06 band edges of Bi₂Sn₂O₇, at listed points and over the zone, in our DFT code (22 atoms): 24 s on 16 vCPUs (AMD EPYC).", "HSE06 band edges of Bi₂Sn₂O₇ over the zone, without and with spin–orbit coupling, each started from r²SCAN, in our DFT code (22 atoms): 488 s on 16 vCPUs (Intel Xeon).", "HSE06 band edges of PbS, at listed points and over the zone, in our DFT code (2 atoms): 9 s on 16 vCPUs (AMD EPYC).", "HSE06 band edges of PbS over the zone, without and with spin–orbit coupling, each started from r²SCAN, in our DFT code (2 atoms): 54 s on 16 vCPUs (Intel Xeon)."]}